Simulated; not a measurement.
{"property": "local vibrational modes of a defect", "host": "silicon", "formula": "Si", "defect": "O on a site of Si", "symbol": "O_Si", "charge": "-1", "space_group_of_the_host": "Fd-3m", "series": ["Local modes of an atom on a site of Si in silicon", "Local modes of O_Si in silicon, by charge", "Local modes of O_Si(-1) across hosts"], "method": "Every value is calculated by DFT, and not measured, in the plane-wave PAW program VASP 6.6.1, and is in the meta-GGA r²SCAN unless it's under another method's name. The cell has 216 sites, on the lattice of r²SCAN in our DFT code, with one mean-value k-point, a cutoff of 500 eV and the PAW files O_GW_new and Si. Its charge has a uniform background, and its forces no correction for that. Each run began with a rough one in PBEsol, from neutral atoms, whose mismatch in charge can set off a BRMIX warning there. The form and spin that it starts from were the lowest at this charge in HSE06, in a search of many sites, shapes and spins in our DFT code, in which this charge is stable for some Fermi levels. That leaves out states whose carrier spreads into the host's bands. Such a search misses a lower form in about 4% of cases. r²SCAN relaxed that start, and moved the light atom (O#1) by ±0.02 Å along three axes. The other force constants began as the perfect supercell's in r²SCAN, with guessed springs for new bonds. Those that a local mode needs were then calculated, by further moves along it, until at least 95% of it lay along calculated moves. That analysis is by our own code. To compare methods, r²SCAN, the screened hybrid HSE06 and the GGAs PBEsol and RPBE were each set to relax the defect in a cell of 64 sites with one k-point, and to move it there along the highest of those modes, up to three (only the highest of a degenerate set), allowing for a small change in their shape. All keep that one lattice. Each method's own would change its values. There is no dispersion term, spin–orbit coupling, temperature or zero-point expansion of the lattice.", "lab_check": "For modes of heavier atoms, r²SCAN passed a check against 45 measured lines in semiconductors, with none in an oxide. It found no mode for one. Its harmonic values of the rest were 2.0% off on average and 9% at worst, and its changes between defects in one host were 8% off, with the right sign in 269 of the 270 that were over 3%. HSE06 was about 2% off, and PBEsol and RPBE 3 to 4% too low. Over both H and heavier atoms, 45 isotope shifts were 4.6% off. Most of the measured lines were read in abstracts, reviews and tables, and no mode in a gap of the host's bands was among them.", "known_error": "In four defects in silicon, a 2×2×2 k-mesh changed the local modes in this cell by at most 1.3%. But it changed the two of H beside Pt by 6% and 25%, and H beside Ag didn't converge on it, so a defect with a deep level and a soft bond can be much further off. Harder PAW files at 950 eV changed 115 defects' modes by 0.5% on average and 7% at most. Moving every atom changed three defects' by at most 0.2%. A mode near a band's edge can count as local in one cell and not in another, and one can be missed if it's weakly localised, above all in a gap, or if it lies mostly on a displaced neighbour. Under 1,000 cm⁻¹ HSE06's values, which come from its forces, are now and then rough. ", "definitions": "A local mode here lies outside the perfect crystal's phonon bands (over 1% above their top, or in a gap and 2.5% clear of them), and has at least 30% of its kinetic energy on the light atoms and their neighbours. The defect's other atoms may have modes of their own, which are given apart, and only where they were calculated and lie over 2% above the bands. The point group is that of the atoms within about 3 Å of the defect, to 0.05 Å. Modes that it makes degenerate are given as one, at their mean, since the cell's shape and its k-points can split them, and can lower the point group too. Wavenumbers are harmonic unless they're called anharmonic, and are for each element's commonest isotope. Whether a mode shows in infrared absorption or Raman scattering isn't calculated. A light atom's force constants and own wavenumbers are with every other atom held, along its three principal axes, and aren't lines of a spectrum. Its quartiles are those of the wavenumbers among which its kinetic energy along that axis is shared once all atoms move. Inside the host's bands these are rough, since they rest mostly on the perfect crystal's force constants, and are no sharp lines. A small v is a vacancy.", "structure_in_r²SCAN": {"shape": "One O lies between the sites, with 2 Si at 1.68 Å. A 4-fold site of Si is empty, 1.12 Å from the O.", "point_group": "C2v", "atoms_Å": {"O#1": "0.000 0.000 0.000", "Si#2": "-1.147 1.160 -0.383", "Si#3": "1.161 -1.147 -0.383"}, "largest_force_left_eV/Å": 0.005}, "electrons_in_r²SCAN": {"net_spin_μB": 1, "least_gap_within_one_spin_at_the_k_point_eV": 0.58, "energies_of_other_net_spins_above_it_unrelaxed_with_64_sites_and_one_k_point_eV": {"3 μB": 0.99}}, "top_of_the_host's_phonon_bands_in_r²SCAN": "519 cm⁻¹, from the force constants of a perfect cell of 216 sites.", "local_modes": [{"r²SCAN_wavenumber_cm⁻¹": 893, "degeneracy": 1, "lies": "72% above the host's phonon bands", "motion": "O#1 moves to and fro between Si#2 and Si#3, lengthening one distance as it shortens the other: an asymmetric stretch.", "shares_of_its_kinetic_energy": {"O#1": 0.78, "Si#2": 0.11, "Si#3": 0.11}, "moves_for_a_longest_of_1": {"O#1": "0.71 -0.71 0.00", "Si#2": "-0.19 0.19 -0.07", "Si#3": "-0.19 0.19 0.07"}, "changes_of_bonds_with_those_moves": {"O#1–Si#2": 1.26, "O#1–Si#3": -1.26}, "direction_of_O#1's_move": "0° from a ⟨110⟩ direction", "isotopes_in_r²SCAN": [{"change": "¹⁸O in place of ¹⁶O at O#1", "wavenumber_cm⁻¹": 854, "shift_cm⁻¹": -39.6}], "by_method_with_64_sites_and_one_k_point_cm⁻¹": {"r²SCAN": 878, "HSE06": 891, "PBEsol": 850, "RPBE": 828}, "methods'_range_as_%_of_their_mean": 7.3}, {"r²SCAN_wavenumber_cm⁻¹": 556, "degeneracy": 1, "lies": "7% above the host's phonon bands", "motion": "It's mostly a motion of other atoms, with under a tenth of its kinetic energy on O#1.", "shares_of_its_kinetic_energy": {"Si#3": 0.42, "Si#2": 0.42, "O#1": 0.08}, "moves_for_a_longest_of_1": {"O#1": "-0.01 -0.01 0.56", "Si#2": "-0.66 0.71 -0.24", "Si#3": "0.71 -0.66 -0.24"}, "changes_of_bonds_with_those_moves": {"O#1–Si#2": 1.13, "O#1–Si#3": 1.13}, "isotopes_in_r²SCAN": [{"change": "¹⁸O in place of ¹⁶O at O#1", "wavenumber_cm⁻¹": 554, "shift_cm⁻¹": -2.3}], "by_method_with_64_sites_and_one_k_point_cm⁻¹": {"r²SCAN": 550, "HSE06": 559, "PBEsol": 525, "RPBE": 521}, "methods'_range_as_%_of_their_mean": 7.1}], "light_atoms_in_r²SCAN": [{"atom": "O#1", "neighbours_Å": {"Si#2": 1.675, "Si#3": 1.676}, "angle_between_them_°": 154, "principal_axes": [{"axis": "-0.71 0.71 0.00", "force_constant_eV/Å²": 37.2, "own_wavenumber_cm⁻¹": 795, "quartiles_cm⁻¹": [890, 890, 890]}, {"axis": "-0.02 -0.02 1.00", "force_constant_eV/Å²": 4.96, "own_wavenumber_cm⁻¹": 290, "quartiles_cm⁻¹": [210, 260, 310]}, {"axis": "0.71 0.71 0.02", "force_constant_eV/Å²": 2.35, "own_wavenumber_cm⁻¹": 200, "quartiles_cm⁻¹": [130, 190, 240]}]}], "bonds_by_method_with_64_sites_and_one_k_point_Å": {"mean from O#1 to Si#2 and Si#3": {"r²SCAN": 1.679, "HSE06": 1.675, "PBEsol": 1.69, "RPBE": 1.699}}, "host_crystal": {"primitive_cell_Å": ["0.0000 2.7221 -2.7221", "-2.7221 -2.7221 0.0000", "0.0000 2.7221 2.7221"], "supercell_matrices": {"216 sites": [[-3, -6, -3], [-3, 0, 3], [-3, 0, -3]], "64 sites": [[-2, -4, -2], [-2, 0, 2], [-2, 0, -2]]}}, "run_times": ["r²SCAN relaxation, force constants and local modes, in VASP, in the main cell (216 atoms): 6,998 s on 32 vCPUs (AMD EPYC).", "r²SCAN relaxation and displacements, in VASP, in the small cell (64 atoms): 535 s on 16 vCPUs (AMD EPYC).", "HSE06 relaxation and displacements, in VASP, in the small cell (64 atoms): 738 s on 32 vCPUs (AMD EPYC).", "PBEsol relaxation and displacements, in VASP, in the small cell (64 atoms): 376 s on 16 vCPUs (AMD EPYC).", "RPBE relaxation and displacements, in VASP, in the small cell (64 atoms): 451 s on 16 vCPUs (AMD EPYC).", "r²SCAN single point at another spin, in VASP, in the small cell (64 atoms): 58 s on 16 vCPUs (AMD EPYC)."]}